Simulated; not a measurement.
{"formula": "Gd2GeAt2", "space_group": "P-3m1", "property": "effective masses", "method": {"name": "r²SCAN+rVV10 without spin–orbit coupling or phonons, as the bare bands' conductivity masses, averaged over each edge's carriers at 300 K", "program": "The DFT code and BoltzTraP2 26.3.1", "known_error": "We have no test on magnets, whose masses depend strongly on the functional."}, "notes": ["A carrier's mass is the harmonic mean over directions.", "The distance to the next band is the least at one k-point, among the states within 0.1 eV of the edge.", "Spin–orbit coupling splits a degenerate valence top, and can make the holes' density-of-states mass lighter.", "The moments are held in their order, which a real crystal may have lost at 300 K. Another order, even of nearly the same energy, can halve or double a heavy mass.", "The remaining notes are on the crystal's structure and ground state.", "Nearly all the compounds of At from which the hull is built are copies of like elements' compounds, so a missing competing phase is likelier than usual.", "Spin–orbit coupling, left out unless a result names it, is strong in At. In our r²SCAN tests it raised four astatides' formation energies by 0.2 eV per At atom, lowered KAtF₄'s by as much, and narrowed the astatides' gaps by up to 0.9 eV.", "With spin–orbit coupling a gap in r²SCAN+rVV10 is usually too narrow, so it needn't be nearer the real one than the gap without.", "r²SCAN+rVV10 can choose the wrong magnetic order, or give one to a crystal that really has none."], "caution": "Some of these results are doubtful; see the notes after them.", "structure": {"cell": {"a": 4.287, "c": 10.907}, "sites": [["Gd", "2d", "1/3", "2/3", 0.1436], ["Ge", "1a", 0, 0, 0], ["At", "2d", "1/3", "2/3", 0.6614]], "relaxed_in": "r²SCAN+rVV10", "starting_structure": "a guess, made by putting other elements into another crystal's structure, with its cell estimated from like compounds, by learned potentials and a fit to DFT's volumes"}, "values": {"electron_mass_mₑ": 0.38, "electron_masses_by_direction_mₑ": {"in the ab plane": 0.27, "along c": 1.8}, "electron_density_of_states_mass_mₑ": 1.3, "effective_density_of_conduction_states_at_300_K_per_cm3": 3.7e+19, "conduction_bottom_at": "M", "distance_to_the_next_conduction_band_of_its_spin_eV": 1.31, "hole_mass_mₑ": 0.92, "hole_masses_by_direction_mₑ": {"in the ab plane": 0.64, "along c": 6.6}, "hole_density_of_states_mass_mₑ": 1.8, "effective_density_of_valence_states_at_300_K_per_cm3": 5.9e+19, "valence_top_at": "Γ", "distance_to_the_next_valence_band_of_its_spin_eV": 0.0}, "ground_state": {"method": "r²SCAN+rVV10", "program": "dft", "energy_above_hull_meV_per_atom": 0, "magnetic_order": "antiferromagnetic"}, "notes_on_the_results": {"notes": ["Spin–orbit coupling, which is left out, takes much of r²SCAN+rVV10's gap, so the real masses may be far from these, and even several times lighter.", "Two bands of one spin meet at the valence top, to within 5 meV.", "The remaining notes are on the crystal's structure and ground state.", "One compound that might be among its lowest competing phases, Gd₄GeAt₆ (structure by analogy, space group C2/c, with 44 atoms in its primitive cell), went uncalculated, so the energy above the hull may be too low.", "In r²SCAN+rVV10, a gap as narrow as this crystal's is often half the real one, or less."]}, "run_times": {"this_property": ["r²SCAN+rVV10 single point with band energies (5 atoms, 243 k-points, bands at 50 k-points, spin-polarised): 3.6 min on 4 vCPUs (Intel Xeon).", "r²SCAN+rVV10 single point with band energies, 5 runs (5 atoms, 243 k-points, spin-polarised): from 31 s (bands at 169 k-points) to 2.8 min (bands at 320 k-points) on 16 vCPUs, summing to 5.7 min.", "BoltzTraP2, band interpolation and Boltzmann transport (5 atoms, 6 bands, 673 irreducible k-points): 49 s on 4 vCPUs (AMD EPYC).", "Together these used 1.8 vCPU-hours."]}}